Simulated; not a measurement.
{"formula": "Ag3BiS3", "space_group": "R3c", "property": "infrared spectrum", "method": {"name": "r²SCAN, from the harmonic vibrations at Γ and the Born charges", "program": "dft", "known_error": "In our tests of r²SCAN on 200 measured infrared and Raman lines of 41 crystals, half of the frequencies were within 1.6% and nine in ten within 7%, soft ones worst, but no intensity was compared with a measurement."}, "notes": ["By symmetry, the optical modes are 6A1 + 13E, seen in both Raman and infrared spectra; and 7A2, seen in neither.", "Only a few kinds of bond are examined in naming a mode's motion, so it may also stretch others.", "The lines are at their harmonic, transverse frequencies. Stability away from Γ wasn't calculated. Intensities are areas, averaged over directions and for a mole of the formula as it's written. A relative one has the largest as 100, and is null where symmetry forbids the line. Brackets give the direction of the field that is absorbed. Only the main shares of the kinetic energy are given.", "r²SCAN can greatly overstate the polar distortion of a salt of Pb or Bi, and the frequencies and the static permittivity may then be well off.", "The values leave out spin–orbit coupling.", "The remaining notes are on the crystal's structure and ground state.", "r²SCAN puts Cu's and Ag's filled d levels too high, so such a compound's gap is typically 0.6 to 1.1 eV too narrow, and can close.", "With spin–orbit coupling a gap in r²SCAN is usually too narrow, so it needn't be nearer the real one than the gap without."], "caution": "Some of these results are doubtful; see the notes after them.", "values": {"infrared_active_lines": 19, "strongest_line_cm-1": 227, "its_intensity_km_per_mol": 497, "total_intensity_km_per_mol": 1397, "highest_polar_longitudinal_frequency_cm-1": 307, "lines": [{"frequency_cm-1": 20, "symmetry": "A2", "relative_intensity": null, "raman_active": false, "kinetic_energy": "Ag 95%"}, {"frequency_cm-1": 21, "symmetry": "E (⊥ c)", "relative_intensity": 2, "raman_active": true, "kinetic_energy": "Ag 88%"}, {"frequency_cm-1": 29, "symmetry": "E (⊥ c)", "relative_intensity": 0, "raman_active": true, "kinetic_energy": "Ag 90%"}, {"frequency_cm-1": 30, "symmetry": "A1 (∥ c)", "relative_intensity": 1, "raman_active": true, "kinetic_energy": "Ag 90%"}, {"frequency_cm-1": 40, "symmetry": "A1 (∥ c)", "relative_intensity": 0, "raman_active": true, "kinetic_energy": "Ag 85%"}, {"frequency_cm-1": 43, "symmetry": "A2", "relative_intensity": null, "raman_active": false, "kinetic_energy": "Ag 83%"}, {"frequency_cm-1": 44, "symmetry": "E (⊥ c)", "relative_intensity": 3, "raman_active": true, "kinetic_energy": "Ag 49%, Bi 40%"}, {"frequency_cm-1": 47, "symmetry": "E (⊥ c)", "relative_intensity": 0, "raman_active": true, "kinetic_energy": "Ag 93%"}, {"frequency_cm-1": 52, "symmetry": "A2", "relative_intensity": null, "raman_active": false, "kinetic_energy": "Ag 52%, Bi 27%, S 22%"}, {"frequency_cm-1": 58, "symmetry": "E (⊥ c)", "relative_intensity": 0, "raman_active": true, "kinetic_energy": "Ag 62%, Bi 30%"}, {"frequency_cm-1": 83, "symmetry": "E (⊥ c)", "relative_intensity": 0, "raman_active": true, "kinetic_energy": "Ag 59%, Bi 22%, S 20%"}, {"frequency_cm-1": 86, "symmetry": "E (⊥ c)", "relative_intensity": 9, "raman_active": true, "kinetic_energy": "Ag 44%, Bi 36%, S 20%"}, {"frequency_cm-1": 90, "symmetry": "A1 (∥ c)", "relative_intensity": 5, "raman_active": true, "kinetic_energy": "Ag 44%, Bi 41%, S 15%"}, {"frequency_cm-1": 104, "symmetry": "A2", "relative_intensity": null, "raman_active": false, "kinetic_energy": "Bi 47%, Ag 43%"}, {"frequency_cm-1": 191, "symmetry": "A1 (∥ c)", "relative_intensity": 0, "raman_active": true, "kinetic_energy": "S 97%", "motion": "stretches Ag–S"}, {"frequency_cm-1": 208, "symmetry": "E (⊥ c)", "relative_intensity": 9, "raman_active": true, "kinetic_energy": "S 90%", "motion": "stretches Ag–S"}, {"frequency_cm-1": 216, "symmetry": "E (⊥ c)", "relative_intensity": 14, "raman_active": true, "kinetic_energy": "S 92%", "motion": "stretches Ag–S"}, {"frequency_cm-1": 227, "symmetry": "E (⊥ c)", "relative_intensity": 100, "raman_active": true, "kinetic_energy": "S 77%", "motion": "stretches Ag–S and Bi–S"}, {"frequency_cm-1": 230, "symmetry": "A2", "relative_intensity": null, "raman_active": false, "kinetic_energy": "S 78%, Ag 21%", "motion": "stretches Ag–S"}, {"frequency_cm-1": 237, "symmetry": "A1 (∥ c)", "relative_intensity": 40, "raman_active": true, "kinetic_energy": "S 71%, Ag 28%", "motion": "stretches Ag–S"}, {"frequency_cm-1": 245, "symmetry": "A2", "relative_intensity": null, "raman_active": false, "kinetic_energy": "S 97%", "motion": "stretches Ag–S"}, {"frequency_cm-1": 267, "symmetry": "E (⊥ c)", "relative_intensity": 5, "raman_active": true, "kinetic_energy": "S 87%", "motion": "stretches Ag–S"}, {"frequency_cm-1": 274, "symmetry": "E (⊥ c)", "relative_intensity": 53, "raman_active": true, "kinetic_energy": "S 83%", "motion": "stretches Ag–S and Bi–S"}, {"frequency_cm-1": 294, "symmetry": "A1 (∥ c)", "relative_intensity": 30, "raman_active": true, "kinetic_energy": "S 94%", "motion": "stretches Bi–S"}, {"frequency_cm-1": 304, "symmetry": "E (⊥ c)", "relative_intensity": 10, "raman_active": true, "kinetic_energy": "S 87%", "motion": "stretches Ag–S"}, {"frequency_cm-1": 312, "symmetry": "A2", "relative_intensity": null, "raman_active": false, "kinetic_energy": "S 91%", "motion": "stretches Bi–S and Ag–S"}]}, "structure": {"cell": {"a": 11.275, "c": 8.705}, "sites": [["Ag", "18b", 0.0344, 0.3006, 0], ["Bi", "6a", 0, 0, 0.3194], ["S", "18b", 0.2132, 0.4414, 0.3288]], "relaxed_in": "r²SCAN", "starting_structure": "a guess, made by putting other elements into another crystal's structure, and relaxing or resizing it with learned potentials"}, "ground_state": {"method": "r²SCAN", "program": "dft", "energy_above_hull_meV_per_atom": 16, "magnetic_order": "none"}, "notes_on_the_results": {"notes": ["The Born charges, as means over directions and each element's atoms, are 0.92 for Ag, 3.13 for Bi and −1.96 for S. A line's dipole needn't follow from the mean Born charges, since their principal values run from 0.57 to 1.11 for Ag and from −2.91 to −1.36 for S.", "The lowest vibration at Γ, at 20 cm⁻¹, is too near zero to tell whether the crystal would distort.", "The remaining notes are on the crystal's structure and ground state.", "Another structure of this formula, one built by analogy with a form of Ag₃SbS₃, in space group P2_1/c, lies 11 meV per atom below the crystal."]}, "run_times": {"this_property": ["r²SCAN DFPT Γ-point phonons, permittivity and Born charges with their ground state (14 atoms, 54 k-points, further k-points of its own for the field's response): 48 s on 16 vCPUs (AMD EPYC).", "r²SCAN DFPT Γ-point phonons with their ground state (14 atoms, 6×6×6 k-mesh): 77 s on 16 vCPUs (AMD EPYC).", "Together these used 33 vCPU-minutes."]}}